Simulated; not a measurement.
{"formula": "FrSnP", "space_group": "P6_3mc", "property": "electric field gradients and quadrupole couplings", "method": {"name": "r²SCAN+rVV10", "program": "dft", "known_error": "In our tests on 74 crystals, 83 quadrupole couplings of various elements lay typically 10% from the measured ones, and within 25% four times in five, though small ones can be far off."}, "notes": ["The gradients are for atoms at rest. Vzz is the tensor's principal value of largest size.", "Spin–orbit coupling is left out, which can move the gradients at and beside Sn. In our tests it moved some heavy elements' by next to nothing, and Bi's in Bi₂Se₃ by over half.", "We haven't compared a gradient at Fr with measurement, so the known error doesn't cover it.", "The remaining notes are on the crystal's structure and ground state.", "Nearly all the compounds of Fr from which the hull is built are copies of like elements' compounds, so a missing competing phase is likelier than usual."], "caution": "The crystal's structure or ground state is in some doubt; see the notes after the results.", "values": {"sites": {"Fr": {"Vzz_1e21_V_per_m2": -32.9, "asymmetry": 0.0, "Vzz_axis": "along c"}, "Sn": {"Vzz_1e21_V_per_m2": -16.3, "asymmetry": 0.0}, "P": {"Vzz_1e21_V_per_m2": -4.35, "asymmetry": 0.0}}}, "structure": {"cell": {"a": 4.092, "c": 14.123}, "sites": [["Fr", "2b", "1/3", "2/3", 0], ["Sn", "2a", 0, 0, 0.2298], ["P", "2b", "1/3", "2/3", 0.3167]], "relaxed_in": "r²SCAN+rVV10", "starting_structure": "a guess, made by putting other elements into another crystal's structure, with its cell estimated from like compounds, by learned potentials and a fit to DFT's volumes"}, "ground_state": {"method": "r²SCAN+rVV10", "program": "dft", "energy_above_hull_meV_per_atom": 29, "magnetic_order": "none"}, "notes_on_the_results": {"notes": ["The remaining notes are on the crystal's structure and ground state.", "At its size, the gap in r²SCAN+rVV10 is typically 20 to 40% too narrow, by our tests, and can be under half the real one."]}, "run_times": {"this_property": ["r²SCAN+rVV10 single point with electric field gradients (6 atoms, 243 k-points): 26 s on 4 vCPUs (Intel Xeon)."]}}